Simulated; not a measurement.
{"film": "amorphous In₂O₃", "defect": "an added N₂ molecule", "series": "N₂ molecules in amorphous In₂O₃, from site to site", "method": "Plane-wave PAW DFT in our DFT code, at the one k-point (¼, ¼, ¼) and at the film's own fixed lattice. r²SCAN found the structures, with the middle of a smooth cutoff at 330 eV in the searches and then at 540 eV. HSE06, DD-PBE0 and HISS are single points at those structures, at 510 eV. DD-PBE0 has 1/ε∞ = 0.243 of exact exchange, by the film's calculated ε∞, and HISS is a double range-separated hybrid. An even number of electrons was relaxed without spin, and then tested for a lower magnetic state in r²SCAN, but not in the hybrids. \"HSE06, relaxed\" is no single point, but has each structure converged again in HSE06. At each charge DFT relaxed starting structures about the site. Where a first round of those gave a form of the wanted sort, with an even number of electrons, a learned potential proposed more. The lowest form of that sort was taken, which needn't be the lowest in the cell. Where hops were searched, it then settled, step by step, into any lower minimum that it reaches with its charge kept, either over less than 0.2 eV or, if that minimum is no hop away, by a way no higher than its lowest hop. The film wasn't annealed about it. Only whole, neutral N₂ was searched. The first starts lay within about 3.5 Å of the chosen O, and were followed wherever they relaxed to. No dispersion correction was added, which would lower a molecule's energy in the film. Its turning and rattling are treated as harmonic vibrations, which is crude in a wide void. A formation energy counts from the free molecule at rest. The edges are from a 2×2×2 mesh through Γ. Electrons that spread over more than a quarter of the atoms are the band's, and give no value. Atoms' charges and spins, lengths and harmonic wavenumbers are r²SCAN's, the last with all but the defect's own atoms held. A free energy adds the ideal gases, those atoms' modes and an O₂'s spin states, less the chosen O's three modes for each O of the film that those atoms include or replace, and no other change in the film's vibrations or edges. To see whether the glass itself had relaxed, each of r²SCAN's forms was undone and relaxed, which can miss a gain. A form one hop away wasn't, and may include one. It's the end of a hop that was recorded, and others may end lower. In, Ga and Zn count as bonded to O, F or N within 2.65, 2.35 and 2.5 Å, and to Cl within 0.35 more. Two anions are bonded within 2.1 Å, or 2.3 with Cl. A metal's count of O leaves out an added O₂. Its bond to O is broken or made if it passes that length by 0.15 Å on both sides. Coordinates are in Å from the middle of the defect's anions, or from the O that has most of a lone hole, as are a form's distances to the chosen site and to other forms. The film's change leaves out any atom that is added or taken out, with its bonds.", "film's_making": "The film is modelled by 7 cubic, periodic and stoichiometric cells of 180 atoms, with no surface and no hydrogen of their own. A learned potential cooled each from a melt, at 30 K/ps from 1,900 to 700 K, at no pressure. Most compositions were cooled more slowly, but those like this one then tend to crystallise. 5 more of this film's cells were dropped for beginning to crystallise. r²SCAN relaxed the cells to zero pressure, though a cube keeps a shear stress of about 1 GPa, and aged them: it put a vacancy (neutral, and +2) or a proton at each O, or a hydride beside each metal atom, relaxed, undid that and relaxed again, and kept any form that was over 0.04 eV lower with no O–O or metal–metal bond. A wider search can still find lower ones. A sputtered or ALD film isn't made so, and its structure may differ.", "known_errors": "At 30 sites of ten such defects in three compositions, r²SCAN's search was repeated with up to twice the starts and other random shakes. Of their 55 forms, 51 kept their energy within 0.05 eV. The other four differed by 0.3 to 0.5 eV (20 to 35% of r²SCAN's mean gap), two each way, so a search can miss a lower form. In cells four times as large, relaxed again in r²SCAN at the lower cutoff and with no new search, 55 formation energies moved by 0.13 eV, and 39 levels by 0.12 (root mean squares; both about 9% of that gap). Those of charged added O, of two holes and of two trapped electrons moved by up to 0.5. At the same structures, 16 r²SCAN levels differed in VASP by 0.04 eV, and 47 formation energies by 0.08 (root mean squares; 3 and 6% of that gap).", "lab_check": "No energy or level of this defect in an amorphous film was compared with a measurement, so those and their trends with composition are unchecked.", "cell": {"atoms": "In72 O108", "side_Å": 13.55, "film's_density_g/cm³": 6.77}, "site": "cell 2, site 115, an O that was chosen beside its cell's widest void", "cell's_gap_eV": {"r²SCAN": 1.09, "HSE06": 2.04, "DD-PBE0": 2.66, "HISS": 2.96, "HSE06, relaxed": 2.1}, "charges": [{"charge": "0", "starting_structures": "27", "it_is": "an N₂ molecule", "bonds": ["N–N at 1.094 Å"], "its_anions": [{"atom": "N", "its_metals_(and_how_many_O_each_has)": "none", "Bader_charge_e": -0.02}, {"atom": "N", "its_metals_(and_how_many_O_each_has)": "none", "Bader_charge_e": -0.11}], "from_the_chosen_site_Å": 2.6, "film's_change": {"furthest_move": "O by 0.79 Å", "move_over_0.5_Å": "2 O and 1 In", "bonds_broken": "1 In–O", "bonds_made": "3 In–O"}, "atoms_within_3.5_Å_xyz": "N 0.06 0.14 0.53; N -0.06 -0.14 -0.53; O 1.22 2.36 -0.35; O -1.41 -1.48 1.86; O 2.46 -0.75 1.17; O -2.66 -0.73 -0.74; O 0.15 -2.84 -0.71; In -1.96 0.60 -2.25; O -1.74 2.33 1.30; O 2.38 0.35 -2.11; In 1.87 2.06 1.68; In 0.90 -0.88 -3.03; In 2.10 -2.57 0.10; O -0.04 1.12 -3.14; In -0.55 3.31 -0.08; In -0.47 -0.44 3.34; O 0.45 1.42 3.12; O -1.23 -1.33 -2.98", "its_own_atoms'_wavenumbers_cm⁻¹": [2380, 262, 238, 235, 189, 150], "formation_energy_eV": {"r²SCAN": 1.12, "HSE06": 1.54, "DD-PBE0": 1.52, "HISS": 1.45, "HSE06, relaxed": 1.54}, "to_add_for_a_free_energy_eV": {"against": "1 bar of N₂"}}], "note_on_the_runs": "A run of rough relaxations has up to four, with the time of all and the steps of the longest.", "run_times": ["rough r²SCAN relaxations of a search, in our DFT code, 8 runs (180 to 182 atoms): 295 to 2,049 s each on 4 vCPUs (AMD EPYC, Intel Xeon).", "relaxations with a learned potential, and not DFT (182 atoms): 12 s on one shared H100.", "r²SCAN relaxation and single point, in our DFT code, 2 runs (180 to 182 atoms): 180 to 575 s each on 8 vCPUs (AMD EPYC, Intel Xeon).", "single points in HSE06, DD-PBE0, HISS, with the search for lower states, in our DFT code (182 atoms): 46 s on one H100.", "HSE06 relaxation and single point, in our DFT code (182 atoms): 45 s on one H100.", "r²SCAN force constants by finite differences, in our DFT code, 2 runs (180 to 182 atoms): 488 to 861 s each on 8 vCPUs (Intel Xeon).", "the molecule N₂ in each method, with its modes, in our DFT code (2 atoms): 178 s on 8 vCPUs (Intel Xeon).", "rough r²SCAN relaxations of a search, in our DFT code (180 atoms): 54 s on 8 vCPUs (AMD EPYC).", "single points in HSE06, DD-PBE0, HISS, with the search for lower states, in our DFT code (180 atoms): 42 s on one H200.", "HSE06 relaxation and single point, in our DFT code (180 atoms): 24 s on one H200.", "single points in r²SCAN, HSE06, DD-PBE0, HISS, with the search for lower states, in our DFT code (180 atoms): 145 s on one H200.", "single points in HSE06, with the search for lower states, in our DFT code (180 atoms): 43 s on one H200."]}